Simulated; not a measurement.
{"property": "energy of slip along a plane", "host": "SiC", "host_structure": "zinc-blende", "slip": "slip by 1/6[1 1 -2] on (1 1 1), in the glide set", "condition": "2×10²⁰ free holes per cm³", "series": ["The slip by 1/6[1 1 -2] on (1 1 1), in the glide set in zinc-blende SiC, by free carriers"], "definition": "It's the generalised stacking-fault energy: the excess over the perfect crystal, for each unit of area, as the crystal above a plane slips on that below. Its highest value is the unstable fault energy, and isn't a dislocation's Peierls barrier. On the straight path the atoms and the cell relax only along the normal. No atom relaxes along the vector, and the plane keeps its smallest cell, so a lower route may exist. The carriers have a uniform background of opposite charge in place of dopants, in the neutral crystal's lattice. The smearing weakens their binding, and a deep level can draw only on the carriers of this short cell.", "method": "r²SCAN, with plane waves and PAW, in a leaning periodic cell of 18 atoms with no vacuum, and one slip plane in its 23 Å. The learned potential PET-MAD mapped 77 shifts, up to 0.6 Å to either side of the straight path, in the unstrained neutral crystal. It found no route over 4% lower, and r²SCAN's top fell by under 2% when it was shaken and freed sideways. The plane waves faded out smoothly about a cutoff of 390 eV, with Gaussian smearing of 0.1 eV, and energies are taken to zero width. It was relaxed on 12×12×1 k-points, and its energy is on 26×26×2. The DFT code's search for lower electronic states ran on each final structure, and included magnetic ones. HSE06, PBEsol and LDA repeated the highest points and the end as single points on r²SCAN's structures, at 390, 390 and 390 eV. The structures were scaled by 1.000 for PBEsol and 0.994 for LDA, which brings the pure host to that functional's own volume. HSE06 took the coarser mesh, and its energies add r²SCAN's change from that to the finer one. There is no spin–orbit coupling, and no vibration or temperature. Neighbours are listed out to 2.30 Å, or to 1.22 times the nearest one's distance if that is more.", "known_errors": "The energy of slip hasn't been checked against measurements. Cells half as long again moved six curves' tops by 0.3% on average. A search on a wider grid, with about four times the points, found no lower unbroken path for any of 20 curves drawn at random. The effect of strain or of carriers hasn't been checked against measurements.", "geometry_r2SCAN": {"vector_in_the_printed_cells_ang": [1.54, 0.889, 0.0], "its_length_ang": 1.778, "gap_between_the_atomic_planes_ang": 0.629}, "straight_path": {"highest_energy_mJ_per_m2": {"r2SCAN": 2928, "HSE06": 2978, "PBEsol": 2795, "LDA": 2889}, "agreement": "The methods agree on the sign. They span 183, or 6% of their mean size.", "its_share_of_the_vector": 0.5, "steepest_slope_r2SCAN_GPa": 51.84, "curve_r2SCAN": {"share_of_the_vector": [0.1, 0.2, 0.3, 0.4, 0.5, 0.6, 0.7, 0.8, 0.9, 1.0], "energy_mJ_per_m2": [419, 1281, 2139, 2725, 2928, 2723, 2137, 1286, 429, 13.4], "restoring_stress_GPa": [40.93, 51.79, 42.24, 22.67, -0.02, -22.81, -42.0, -51.4, -40.75, 0.0], "expansion_along_the_normal_ang": [0.02, 0.05, 0.09, 0.11, 0.12, 0.11, 0.09, 0.06, 0.03, 0.02], "shortest_distance_across_the_plane_ang": ["C–Si 1.82", "C–Si 1.78", "C–Si 1.76", "C–Si 1.75", "C–Si 1.74", "C–Si 1.75", "C–Si 1.76", "C–Si 1.78", "C–Si 1.82", "C–Si 1.89"]}, "at_the_highest_point_r2SCAN": {"on_the_coarser_mesh_mJ_per_m2": 2932, "nearest_inequivalent_atoms": [{"element": "C", "height_ang": -2.9, "neighbours_ang": "4 Si at 1.886", "bader_charge_e": -2.88}, {"element": "Si", "height_ang": -2.27, "neighbours_ang": "1 C at 1.860, 3 C at 1.886", "bader_charge_e": 2.91}, {"element": "C", "height_ang": -0.41, "neighbours_ang": "2 Si at 1.744, 1 Si at 1.860", "bader_charge_e": -2.79}, {"element": "Si", "height_ang": 0.41, "neighbours_ang": "2 C at 1.744, 1 C at 1.859", "bader_charge_e": 2.81}, {"element": "C", "height_ang": 2.27, "neighbours_ang": "1 Si at 1.859, 3 Si at 1.887", "bader_charge_e": -2.91}, {"element": "Si", "height_ang": 2.9, "neighbours_ang": "1 C at 1.875, 3 C at 1.887", "bader_charge_e": 2.9}], "cell_ang": [[3.08, 0.0, 0.0], [1.54, 2.668, 0.0], [0.77, 0.445, 22.759]], "atoms_ang": ["Si 1.540 0.889 0.322", "C 1.540 0.889 2.205", "Si 3.080 1.779 2.836", "C 3.080 1.779 4.720", "Si 4.621 2.668 5.350", "C 4.621 2.668 7.235", "Si 1.540 0.889 7.863", "C 1.540 0.889 9.723", "Si 3.851 2.223 10.541", "C 3.851 2.223 12.400", "Si 0.770 0.445 13.031", "C 0.770 0.445 14.906", "Si 2.310 1.334 15.544", "C 2.310 1.334 17.421", "Si 3.851 2.223 18.056", "C 3.851 2.223 19.935", "Si 0.770 0.445 20.569", "C 0.770 0.445 22.450"]}}, "energy_at_the_straight_path's_end_mJ_per_m2": {"r2SCAN": 13.4, "HSE06": 3.2, "PBEsol": -5.4, "LDA": -3.6}, "perfect_crystal_r2SCAN": {"space_group": "F-43m (216)", "unstrained_cell_to_which_the_indices_refer": {"a_ang": 4.356, "b_ang": 4.356, "c_ang": 4.356, "alpha": 90.0, "beta": 90.0, "gamma": 90.0}, "bulk_modulus_at_fixed_shape_and_sites_GPa": 227, "unstrained_gap_eV": 1.72, "atoms": [{"element": "Si", "neighbours_ang": "4 C at 1.886", "bader_charge_e": 2.89}, {"element": "C", "neighbours_ang": "4 Si at 1.886", "bader_charge_e": -2.88}]}, "run_times": ["r²SCAN relaxation of the perfect crystal, in the DFT code (2 atoms): 8 s on 8 vCPUs (AMD EPYC).", "a search of paths of slip on the learned potential PET-MAD (10 atoms): 20 s on 16 vCPUs (AMD EPYC).", "r²SCAN single points of the perfect crystal, in the DFT code (18 atoms): 29 s on 8 vCPUs (AMD EPYC).", "r²SCAN relaxations and single points along a slip, in the DFT code, 2 runs (18 atoms): 98 to 369 s each on 16 vCPUs (AMD EPYC).", "HSE06 single points on r²SCAN's structures, in the DFT code (18 atoms): 20 s on one H200.", "PBEsol search for the perfect crystal's volume, in the DFT code (2 atoms): 3 s on 8 vCPUs (AMD EPYC).", "PBEsol single points on r²SCAN's structures, in the DFT code (18 atoms): 46 s on 16 vCPUs (AMD EPYC).", "LDA search for the perfect crystal's volume, in the DFT code (2 atoms): 4 s on 8 vCPUs (AMD EPYC).", "LDA single points on r²SCAN's structures, in the DFT code (18 atoms): 41 s on 16 vCPUs (AMD EPYC)."]}